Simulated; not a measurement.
{"series": "Pairs of Mg on a site of Si with a defect between the sites in 4H-SiC, at the charge -2", "what_changes": "the partner", "about": "These values are gathered from the members' own records, and the series may have further members that aren't given here. A pair of members is compared in the methods that have both. The methods disagree on it if two put it in opposite orders, each by more than any stated margin, and it's otherwise too close to tell if one is within that margin. Signs are counted likewise. A percentage is null where the mean size is within the margin. Agreement between methods doesn't show that they're right.", "quantities": [{"quantity": "the relaxation volume with the Fermi level tied to the valence band's edge, in Å³", "methods_and_checks": ["Plane-wave PAW DFT, from supercells' stresses, with each method on its own lattice. Against measurements, and as a share of their mean size, HSE06 missed the volumes of 12 dopants in Si, Ge, GaAs and diamond by 20% on average, the pressure shifts of 16 levels in Si, Ge, GaAs and InP by 19%, and the traceless dipoles of 6 defects in Si and diamond by 26%, with every clear sign right. Most of those levels' shifts are largely the band's own. No other host was checked, and so no oxide or nitride."], "members": [{"member": "an interstitial C", "HSE06": 18.2, "DD-r²SCAN": 18.4, "r²SCAN": 18.4}, {"member": "an interstitial O", "HSE06": 18.2, "DD-r²SCAN": 18.3, "r²SCAN": 18.3}], "agreement": {"margin": 0.7, "all methods": {"on_each_member's_sign": {"agree": 2, "disagree": 0}, "on_each_pair's_order": {"agree": 0, "disagree": 0, "too_close_to_tell": 1}}, "DD-r²SCAN against HSE06": {"on_each_member's_sign": {"agree": 2, "disagree": 0}, "on_each_pair's_order": {"agree": 0, "disagree": 0, "too_close_to_tell": 1}, "mean_difference": 0.15, "mean_absolute_difference_as_percent_of_the_mean_size": 0.8, "mean_absolute_difference_in_changes_between_members_as_percent_of_their_mean_size": null}, "r²SCAN against HSE06": {"on_each_member's_sign": {"agree": 2, "disagree": 0}, "on_each_pair's_order": {"agree": 0, "disagree": 0, "too_close_to_tell": 1}, "mean_difference": 0.15, "mean_absolute_difference_as_percent_of_the_mean_size": 0.8, "mean_absolute_difference_in_changes_between_members_as_percent_of_their_mean_size": null}}}]}